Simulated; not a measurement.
{"reaction": "MoCl4 + SiH2Cl2 → MoHCl3 + SiHCl3", "what": "Exchange of ligands in the gas: Cl on Mo changes places with H on the Si of SiH2Cl2.", "about": "One reaction of two uncharged molecules in the gas. The first is a precursor for atomic layer or chemical vapour deposition, a fragment of one or the product of its earlier exchanges, and the other a co-reactant, etchant, by-product or radical that it may meet. Such reactions run where doses overlap, and are only analogues of those on a surface. The reaction was listed by rule, so the same pair may react faster in another way, and its molecules may never have been made. Each is taken as a monomer, though some, such as BH3 and many of Al's, dimerise. Formulas show which atoms are joined, and no multiple bonds.", "method": {"program": "PySCF 2.15.1, in Gaussian basis sets with density fitting. Elements beyond Kr have scalar-relativistic core potentials, and lighter ones no relativity.", "search": "The learned potential OrbMol-v2 searched each molecule's shapes, conformers and spins. It sought the path from random guesses with the bonds half made, and by drawing the free molecules together, and followed each saddle down on both sides. Isomers of one complex are taken to interconvert freely.", "structures": "The lowest few forms of each molecule and the lowest path's saddles were relaxed in ωB97X-D3(BJ), in def2-TZVP with def2-SVP on C and H. So were that path's intermediates, and the reactants' complex and the deepest one where the potential binds them by over 34 kJ/mol, in one whole spin. That functional also gave the harmonic vibrations (by finite differences), the dipoles, the Mayer bond orders and the Hirshfeld charges, whose free atoms are spherical, spin-restricted Hartree–Fock ones. A structure that is marked as repeated is ωB97X-V's instead, as are its vibrations.", "energies": "Single points on those structures in def2-TZVPD, with no counterpoise correction. ωB97M-V is the main method, and each molecule has the spin that is lowest in it. Open shells are unrestricted, and so is a singlet saddle, pair's complex or molecule with a partly filled d shell, where ωB97X-D3(BJ) finds that lower. Those states were tested for stability only in that functional, from which the others start. The d⁰ molecules of Cr, Ru and Os were tested too, unless a doubt says otherwise, but are taken as open shells only where all four functionals prefer that by 8 kJ/mol or more, since exact exchange favours it. Other singlet molecules are restricted and untested. r²SCAN has no exact exchange, and usually puts barriers too low. Spin–orbit coupling is left out, but for the levels of free O, OH and halogen atoms, which are from separate first-order PBE0 runs in our DFT code.", "CCSD(T)": "On restricted Hartree–Fock orbitals with a frozen core, in def2-TZVPP, plus MP2's change on going to def2-QZVPP. It isn't extrapolated to a complete basis. Transition metals' outer s and p shells, and the d shells of Ga to Br and In to I, are correlated in these valence bases with no counterpoise correction, which overbinds their saddles and complexes (by up to 26 kJ/mol, or 39%, in a few tests in MP2).", "thermal_terms": "Ideal gases at 1 bar, of rigid rotors with unscaled harmonic vibrations, each in one conformer. The entropy of modes under about 100 cm⁻¹ is damped by Grimme's formula. All the methods share these terms.", "rates": "Transition-state theory from the free reactants over each saddle, with Eckart's tunnelling. That is in series with their meeting, as hard spheres 5 Å across, and with the products' parting, by detailed balance with such a meeting (or for a single product, with its falling apart at kT/h). They're forward rates, in the limit of high pressure, with any complex in a steady state. An error of 10 kJ/mol changes one eightfold at 300 °C. The shared entropies' error can be tenfold too, and isn't in the spread."}, "known_errors": ["Against measurements on small molecules, ωB97M-V missed three of our five marks. Its reaction enthalpies are off by 7 kJ/mol on average (8%) in 27 cases with no transition metal, which passed, and by 20 (24%) in 14 with one, which missed. Its 16 rates of abstraction are off threefold on average, which passed. Its 12 other rates are off twentyfold, and their changes between like cases by 106%, which missed. The worst are its only two of transition metals: Ti(NMe2)4 with NH3 is ten million times too slow, for no known reason, and Fe(CO)4 with H2, which changes spin, 20,000 times too fast. Its 20 activation energies are off by 7 kJ/mol (42%), which missed. In that order CCSD(T), which lacks that Ti case, is off by 6%, 16%, elevenfold, eightfold and 21%. Four more cases have no calculated rate. Nearly all the rates are of silanes and germanes, and none is of Mo, W, Ru, Rh or Ir, nor of an exchange between centres, a silylation, an addition to an oxo or a transfer of O.", "In 47 random cases with a rate, most of them small, a separate search from other random starts gave one over ten times higher in 1 (2%), by 300,000 times, and over ten times lower in 2.", "DFT refines only the potential's lowest saddle for a stage, unless that fails. "], "molecules": {"MoCl4": {"spin": "triplet", "other_spins_over_it_kJ_mol": {"singlet, as one determinant that mixes spins (⟨S²⟩ is 1.00 in ωB97M-V), so the pure spin's gap can be twice this": {"ωB97M-V": 33.9, "PW6B95-D3(BJ)": 32.3, "PBE0-D3(BJ)": 35.2, "r²SCAN-D4": 42.2}}, "reacting_bonds": ["Mo–Cl 2.22 Å, order 1.12"], "charges_e": ["Mo +0.61"], "dipole_D": 0.01, "symmetry_number": 12}, "SiH2Cl2": {"spin": "singlet", "reacting_bonds": ["Si–H 1.47 Å, order 0.94"], "charges_e": ["Si +0.35"], "dipole_D": 1.23, "symmetry_number": 2}, "MoHCl3": {"spin": "triplet", "other_spins_over_it_kJ_mol": {"singlet, as one determinant that mixes spins (⟨S²⟩ is 1.00 in ωB97M-V), so the pure spin's gap can be twice this": {"ωB97M-V": 38.6, "PW6B95-D3(BJ)": 35.0, "PBE0-D3(BJ)": 37.9, "r²SCAN-D4": 42.8}}, "reacting_bonds": ["Mo–H 1.65 Å, order 0.98"], "charges_e": ["Mo +0.57"], "dipole_D": 0.32, "symmetry_number": 3}, "SiHCl3": {"spin": "singlet", "reacting_bonds": ["Si–Cl 2.03 Å, order 1.22"], "charges_e": ["Si +0.35"], "dipole_D": 0.83, "symmetry_number": 3}}, "reaction_enthalpy_at_298_K_kJ_mol": {"ωB97M-V": 3.3, "PW6B95-D3(BJ)": 16.3, "PBE0-D3(BJ)": 13.2, "r²SCAN-D4": 17.5, "CCSD(T)": 8.8, "range": "14.2 kJ/mol, 120% of their mean size", "signs": "agree"}, "of_which_zero_point_kJ_mol": -2.3, "reaction_entropy_at_298_K_J_mol_K": 8.0, "ωB97M-V_reaction_free_energy_at_1_bar_kJ_mol": {"100 °C": 0.0, "200 °C": -1.4, "300 °C": -3.0, "400 °C": -4.6}, "paths": [{"whole_spin": "triplet", "tries": 192, "path": "The lowest found. A lower one may exist.", "stages": [{"repeated": "So it was repeated in ωB97X-V, which gave any structure and vibrations here. ", "saddle_between": "the reactants' complex and the products' complex, by descents in DFT", "imaginary_mode_cm-1": "132i", "enthalpy_over_the_free_reactants_at_298_K_kJ_mol": {"ωB97M-V": 85.0, "PW6B95-D3(BJ)": 74.6, "PBE0-D3(BJ)": 76.5, "r²SCAN-D4": 84.4, "CCSD(T)": 85.7, "range": "11.1 kJ/mol, 14% of their mean size", "signs": "agree"}, "of_which_zero_point_kJ_mol": 4.1, "entropy_at_298_K_J_mol_K": -172.0, "parting": ["Mo–Cl 2.51 Å, order 0.56", "Si–H 1.59 Å, order 0.57"], "forming": ["Mo–H 1.87 Å, order 0.35", "Si–Cl 2.37 Å, order 0.66"], "other_bonds_between_the_two": ["Mo–Cl 2.75 Å, order 0.31", "Mo–Si 2.82 Å, order 0.27"], "charge_on_the_first_reactants_atoms_e": -0.09, "spin_on_them": 1.95, "structure_Å": "Mo 0.00 0.00 0.00; Cl -1.90 1.01 0.63; Cl 2.46 -0.15 -0.49; Cl -0.40 -1.52 -1.59; Cl 0.19 -1.21 1.89; Cl 0.38 1.92 -1.93; Si 1.81 2.13 -0.42; H 3.14 2.41 -0.96; H 0.94 1.44 0.73; Cl 1.44 3.91 0.56"}], "lowest_complexes_found": [{"what": "the reactants' complex", "enthalpy_over_the_free_reactants_at_298_K_kJ_mol": {"ωB97M-V": -16.9, "PW6B95-D3(BJ)": -17.2, "PBE0-D3(BJ)": -15.6, "r²SCAN-D4": -10.7, "range": "6.5 kJ/mol, 43% of their mean size", "signs": "agree"}, "entropy_at_298_K_J_mol_K": -149.0, "parting": ["Mo–Cl 2.25 Å, order 1.03", "Si–H 1.47 Å, order 0.95"], "forming": ["Mo–H 3.51 Å, order 0.00", "Si–Cl 3.28 Å, order 0.06"], "other_bonds_between_the_two": ["Mo–Cl 2.71 Å, order 0.34"], "charge_on_the_first_reactants_atoms_e": -0.12, "spin_on_them": 1.98}]}], "rates": {"°C": [100, 200, 300, 400], "log10_rate_constant_cm3_per_molecule_and_s": {"ωB97M-V": [-27.3, -24.7, -22.9, -21.6], "PW6B95-D3(BJ)": [-25.9, -23.5, -21.9, -20.8], "PBE0-D3(BJ)": [-26.1, -23.7, -22.1, -21.0], "r²SCAN-D4": [-27.2, -24.6, -22.8, -21.6], "CCSD(T)": [-27.4, -24.7, -23.0, -21.7], "range": [1.5, 1.2, 1.1, 0.9]}, "ωB97M-V_log10_chance_per_collision": [-17.7, -15.1, -13.4, -12.2], "ωB97M-V_limited_at_300_°C_by": "a saddle", "ωB97M-V_tunnelling_factor_at_the_highest_saddle": [1.0, 1.0, 1.0, 1.0]}, "run_times": ["search over shapes, conformers and spins, with the learned potential OrbMol-v2, 4 runs (5 atoms): 13 to 18 s each on 4 vCPUs (AMD EPYC, Intel Xeon).", "ωB97X-D3(BJ) relaxations and vibrations, and single points in four functionals, in PySCF, 2 runs (5 atoms): 934 to 1,090 s each on 16 vCPUs (AMD EPYC, Intel Xeon).", "ωB97X-D3(BJ) relaxations and vibrations, and single points in four functionals, in PySCF (5 atoms): 66 s on 4 vCPUs (AMD EPYC).", "ωB97X-D3(BJ) relaxations and vibrations, and single points in four functionals, in PySCF (5 atoms): 83 s on 8 vCPUs (Intel Xeon).", "search for a reaction's path, with the learned potential OrbMol-v2, 2 runs (10 atoms): 210 to 244 s each on 16 vCPUs (AMD EPYC, Intel Xeon).", "ωB97X-D3(BJ) saddle search and vibrations, and single points in four functionals, in PySCF (10 atoms): 5,187 s on 16 vCPUs (AMD EPYC).", "ωB97X-V saddle search and vibrations, and single points in four functionals, in PySCF (10 atoms): 5,468 s on 32 vCPUs (AMD EPYC).", "ωB97X-D3(BJ) relaxation of a complex, its vibrations, and single points in four functionals, in PySCF (10 atoms): 1,787 s on 16 vCPUs (AMD EPYC).", "CCSD(T) in a triple-zeta basis, and MP2 in that and a quadruple-zeta one, in PySCF (10 atoms): 14,024 s on 32 vCPUs (AMD EPYC).", "CCSD(T) in a triple-zeta basis, and MP2 in that and a quadruple-zeta one, in PySCF (5 atoms): 1,144 s on 16 vCPUs (Intel Xeon).", "CCSD(T) in a triple-zeta basis, and MP2 in that and a quadruple-zeta one, in PySCF, 2 runs (5 atoms): 63 to 143 s each on 4 vCPUs (AMD EPYC).", "CCSD(T) in a triple-zeta basis, and MP2 in that and a quadruple-zeta one, in PySCF (5 atoms): 897 s on 8 vCPUs (Intel Xeon)."]}